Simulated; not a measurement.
{"material": "amorphous Si₅₆La₂₇Al₁₇ oxide", "family": "silicate, aluminate and oxynitride glasses", "design": {"Al": 17, "Mg": 0, "Sr": 0, "La": 27, "Y": 0, "Sc": 0, "Ta": 0, "Ti": 0, "nitrogen": 0}, "nominal_atomic_percent": {"Si": 20.14, "La": 9.71, "Al": 6.12, "O": 64.03}, "method": "One small cell of this glass, which a learned potential quenched from the melt. r²SCAN in the DFT code relaxed the atoms without spin, in a cell whose volume the potential had set, and HSE06 was run on the result. A gap lies between a cell's highest filled and lowest empty levels at Γ, so tail and defect states count. The formation energy is from the elements' crystals and O₂ and N₂ molecules, with no correction. The quench is many orders of magnitude faster than any real melt's, and the glass has no hydrogen or pores, so a deposited film may be denser or lighter. This composition may crystallise or unmix when it is really melted.", "check_against_measurements": "None of these values has been checked against measurements.", "atoms_in_the_cell": {"Al": 5, "La": 7, "O": 50, "Si": 16}, "shows_crystalline_order": false, "formation_energy_ev_per_atom": -3.188, "r2scan_gap_ev": 4.038, "hse06_gap_ev": 5.761, "relaxation": {"converged": true, "steps": 7, "energy_change_ev": -0.11, "largest_force_left_ev_per_angstrom": 0.03}, "structure_from_the_learned_potential": {"cubic_cell_side_angstrom": 10.405, "positions_angstrom": {"Al": [[2.52, 4.116, 6.876], [4.144, 3.348, 9.538], [7.01, 7.532, 4.977], [6.624, 9.393, 2.306], [8.069, 7.749, 10.146]], "La": [[5.225, 1.952, 2.567], [1.437, 10.317, 3.625], [7.632, 4.462, 0.481], [3.503, 8.977, 0.641], [2.408, 5.15, 3.209], [0.712, 4.599, 9.584], [0.196, 0.011, 9.949]], "O": [[4.493, 6.421, 3.121], [7.172, 2.39, 7.68], [9.125, 2.332, 3.278], [3.483, 2.939, 0.798], [0.61, 8.512, 4.697], [6.453, 4.575, 2.419], [6.938, 6.547, 9.511], [9.751, 1.697, 7.707], [4.284, 7.751, 5.445], [1.575, 5.932, 1.016], [2.859, 2.63, 6.131], [6.383, 5.893, 4.772], [4.419, 7.08, 10.27], [9.507, 6.723, 0.263], [8.521, 8.861, 8.835], [0.928, 8.54, 0.966], [8.961, 3.909, 8.897], [0.285, 0.996, 5.251], [5.185, 10.205, 1.654], [2.468, 9.868, 9.071], [7.474, 8.502, 1.141], [5.194, 1.379, 6.293], [9.627, 0.547, 1.511], [4.79, 6.45, 7.751], [6.44, 10.28, 8.062], [5.345, 4.621, 9.698], [0.601, 9.843, 7.424], [8.843, 3.773, 6.215], [2.222, 0.609, 1.365], [3.193, 8.602, 3.103], [7.364, 0.412, 3.045], [5.939, 8.492, 3.738], [9.79, 4.222, 1.575], [7.061, 8.098, 6.61], [1.394, 2.849, 2.46], [0.787, 4.459, 6.94], [8.587, 10.172, 6.506], [7.421, 2.193, 1.198], [0.305, 4.15, 4.261], [8.444, 7.871, 4.083], [3.634, 1.076, 4.134], [2.957, 10.354, 6.38], [4.404, 4.027, 3.784], [2.859, 4.08, 8.596], [4.888, 1.915, 8.899], [3.017, 5.563, 5.974], [9.876, 6.21, 5.448], [2.527, 7.884, 7.327], [1.046, 2.357, 10.231], [0.125, 6.729, 2.889]], "Si": [[7.631, 9.293, 7.5], [9.946, 7.406, 4.309], [5.332, 6.227, 9.285], [3.661, 1.307, 5.741], [5.566, 5.181, 3.598], [8.665, 2.953, 7.623], [10.116, 4.653, 5.743], [2.046, 2.166, 1.06], [10.021, 0.483, 6.579], [5.899, 1.387, 7.768], [2.215, 9.48, 7.525], [4.408, 7.912, 3.854], [3.66, 6.892, 6.673], [10.238, 3.387, 2.854], [0.383, 7.046, 1.281], [8.394, 1.326, 2.181]]}}, "structure_relaxed_by_dft": {"cubic_cell_side_angstrom": 10.405, "positions_angstrom": {"Al": [[2.507, 4.121, 6.881], [4.143, 3.363, 9.504], [6.994, 7.524, 4.995], [6.644, 9.381, 2.317], [8.062, 7.748, 10.144]], "La": [[5.245, 1.89, 2.598], [1.372, 10.273, 3.572], [7.619, 4.417, 0.486], [3.51, 8.958, 0.632], [2.418, 5.225, 3.23], [0.694, 4.617, 9.592], [0.181, 0.018, 9.962]], "O": [[4.501, 6.438, 3.106], [7.173, 2.398, 7.681], [9.17, 2.314, 3.264], [3.505, 2.95, 0.766], [0.596, 8.485, 4.715], [6.408, 4.517, 2.418], [6.965, 6.524, 9.499], [9.747, 1.67, 7.695], [4.266, 7.762, 5.451], [1.584, 5.988, 1.007], [2.87, 2.635, 6.157], [6.388, 5.884, 4.755], [4.48, 7.121, 10.244], [9.53, 6.743, 0.232], [8.491, 8.886, 8.847], [0.905, 8.574, 1.021], [8.983, 3.874, 8.896], [0.308, 0.979, 5.255], [5.2, 10.185, 1.664], [2.437, 9.881, 9.108], [7.49, 8.482, 1.157], [5.207, 1.4, 6.247], [9.643, 0.48, 1.567], [4.805, 6.433, 7.738], [6.434, 10.293, 8.029], [5.349, 4.624, 9.683], [0.604, 9.825, 7.433], [8.834, 3.752, 6.197], [2.252, 0.639, 1.364], [3.174, 8.586, 3.101], [7.364, 0.418, 3.056], [5.931, 8.504, 3.757], [9.779, 4.233, 1.557], [7.041, 8.082, 6.634], [1.425, 2.91, 2.425], [0.768, 4.442, 6.925], [8.601, 10.132, 6.48], [7.467, 2.166, 1.193], [0.303, 4.151, 4.239], [8.425, 7.889, 4.099], [3.607, 1.056, 4.152], [2.991, 10.369, 6.45], [4.356, 4.057, 3.81], [2.836, 4.117, 8.604], [4.87, 1.932, 8.843], [2.993, 5.588, 6.006], [9.839, 6.19, 5.439], [2.567, 7.9, 7.387], [1.045, 2.377, 10.23], [0.084, 6.745, 2.882]], "Si": [[7.631, 9.297, 7.492], [9.919, 7.399, 4.316], [5.363, 6.229, 9.273], [3.653, 1.305, 5.75], [5.544, 5.173, 3.594], [8.68, 2.935, 7.614], [10.103, 4.633, 5.724], [2.076, 2.189, 1.044], [10.038, 0.456, 6.571], [5.898, 1.395, 7.726], [2.218, 9.491, 7.559], [4.403, 7.929, 3.854], [3.667, 6.906, 6.688], [10.255, 3.396, 2.825], [0.371, 7.071, 1.285], [8.418, 1.305, 2.196]]}}, "run_times": ["a learned potential's quench at 7 K/ps in LAMMPS, 4 melts to a run, 4 runs (403 atoms): 3,891 to 4,609 s each on 4 vCPUs (AMD EPYC).", "a learned potential's quench of 6 small cells in LAMMPS (78 atoms): 191 s on 4 vCPUs (AMD EPYC).", "r²SCAN relaxation, 6 runs (78 to 83 atoms): 29 to 55 s each on 16 vCPUs (AMD EPYC, Intel Xeon).", "r²SCAN single point, 6 runs (78 to 83 atoms): 7 to 20 s each on 16 vCPUs (AMD EPYC, Intel Xeon).", "HSE06 single point, 6 runs (78 to 83 atoms): 13 to 32 s each on 16 vCPUs (AMD EPYC, Intel Xeon)."]}